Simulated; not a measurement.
{"series": "Thermal ALD on NbSi₂(10-12) from NbF5", "what_changes": "the co-reactant", "about": "These values are gathered from the members' own records, and the series may have further members that aren't given here. A pair of members is compared in the methods that have both. The methods disagree on it if two put it in opposite orders, each by more than any stated margin, and it's otherwise too close to tell if one is within that margin. Signs are counted likewise. A percentage is null where the mean size is within the margin. Agreement between methods doesn't show that they're right.", "quantities": [{"quantity": "the lowest temperature at which the film grows, limited or not, in K", "methods_and_checks": ["Our own mean-field simulations of thermal ALD on one face of the film, every 25 °C from 50 to 650 °C, with rate constants from plane-wave DFT: rev-vdW-DF2's structures and vibrations, and each functional's single points. Doses are 10 Pa of the precursor for 2 s and 100 Pa of each co-reactant for 10 s. optB88-vdW is close kin to rev-vdW-DF2, and RPBE has no dispersion, which can give a molecule a false barrier to landing. The model has only the film's own surface and buries free carbon only where a quantity says so, so it can miss the decomposition that ends a real window. It assumes that by-products never return, so that an uphill cycle can run, that a dose of Si or B limits itself, and that just one layer of a compound film can react in a cycle, and mixes freely. It also assumes that H and a co-reactant's own species don't crowd the precursor's, though in DFT's layers they do. Many windows rest on that, so a note gives rev-vdW-DF2's value with shared crowding where it differs. Each cycle has its own list of steps, whose choice can change a carbon-bearing precursor's growth hundreds of times, and decide whether there is any. A full layer can jam, since a step's products need their whole size in it, which can give a false lack of growth. Growth can be very sensitive to those sizes: making one residue 7% smaller cut one cycle's a hundredfold, and giving fragments that differ only in H their own sizes, in place of one, moved some onsets by over 200 K, in several functionals alike. Growth counts as the film's where it's near its composition, the precursor doesn't go on depositing with its residues, and no one foreign solid stays favoured, with over one atom a nm² of its foreign elements on the face, through all the doses (in unlimited growth, the precursor's) of the last cycle, or of most of the last ones where they swing. One usually is after some dose, so a real film may be impure. Growth doesn't count as self-limited where a longer dose of the precursor, or of a co-reactant with Al or Zn, was found to raise the deposit steeply, to several layers. All four functionals put every checked deposition from a halide, a carbonyl or RuO4 too far uphill, by about half of its enthalpy's mean size, so a lack of growth, or etching, may be false even where they agree. This model missed our pass mark against published processes (70% of each outcome right, and temperatures within 50 K, better than guessing their median and 75% in order). So did an earlier version, whose cases guided its changes. It ran at its own doses, on flat faces, and is fitted to no case, but wasn't built blind to any. Growth counted, self-limited or not, at any temperature that the paper tried, unless one foreign solid stayed favoured. The figures are rev-vdW-DF2's. Its new cases are too few for a pass. Of 6 processes that grew the metal, it grew it in 3, but all of those are just old cases with one more dose. In 6 that grew an oxide or a nitride, it grew no metal, but nothing else either. For 7 precursors, its temperatures of decomposition were a mean 219 K from the published ones (42% of the absolute temperature; +162 K with its sign), or 120 K (23%; +40 K) if their carbon can become graphite, against 85 K for guessing their median. Many of the published ones are only upper bounds, and one is disputed. On the old cases, which are no test of the changes, it grew the metal in 19 of the 24 that did (RPBE in 4, and rev-vdW-DF2 in 2 if every adsorbate crowds every other), and wrongly in 3 of the 11 that didn't. It was off by 78 K (16%; +58 K) in 18 lowest reported temperatures of growth, against 47 K for guessing, and by 267 K (50%; +255 K) in 8 of decomposition, or 126 K (24%; +37 K) with graphite, against 86 K. Temperatures outside 50 to 650 °C count as those ends, and without graphite 9 of the 15 precursors didn't decompose below 650 °C. Most of the processes that grew the metal burn the ligands of Ru, Rh or Ir, and none confirms the model's growth from a chloride, or of a silicide or an aluminide. The model also missed our pass mark on published processes for Co, Cu, Ni, Pt, W and four nitrides, with no silicide or aluminide among them. They were listed beforehand, but the model was then changed after runs on closely related cycles, and a few weren't calculated. In rev-vdW-DF2 it grew the metal in 13 of 15 that did (7 if every adsorbate crowds every other, and 4 in RPBE), though two of those were only a Cu precursor's own decomposition. The count stayed at 13 until more of nitrogen's steps were added, which made it 14, but that came after these results had been seen, so the gain is no test. It grew the metal in just 2 of 12 more that had been set aside as poorer tests. It grew a conducting nitride in 2 of 10 that did, and only from 450 °C. Of 28 that gave an oxide, another nitride or nothing, it wrongly grew the conductor in 11 (4 with that crowding), and nothing in 14. With O₂ or O₃ as the only co-reactant, all 12 processes of Co, Cu, Ni and W really gave oxides, but it gave the metal in 7. It was off by a mean 122 K (23% of the absolute temperature; +89 K with its sign) in 11 lowest reported temperatures of growth, most of all on the nitrides, against 79 K for guessing their median. In 11 temperatures of decomposition, many only bounds and none on Cu or Ni, it was off by 264 K (51%; +264 K), or 135 K (26%; +84 K) with graphite, against 66 K. Those figures count as 650 °C the 2 that didn't grow below that, and the 7 that didn't decompose (1 with graphite)."], "members": [{"member": "Si2Cl6 and then H2", "note": "None up to 923 K in rev-vdW-DF2, r²SCAN+rVV10, optB88-vdW and RPBE. Near or below the simulated amounts of F*, DFT's layers rebuild the face or react, so their saturation is unsure, and a real face may go on reacting."}, {"member": "Si2H6", "note": "None up to 923 K in RPBE. Perhaps lower in optB88-vdW. With shared crowding, 348 K. In rev-vdW-DF2 at 150 to 400 °C a dose converts or removes nearly all of the main solid in the one layer within reach, so with a deeper reach it might go on. Near or below the simulated amounts of H* and Si*, DFT's layers rebuild the face or react, so their saturation is unsure, and a real face may go on reacting.", "rev-vdW-DF2": 398.0, "r²SCAN+rVV10": 423.0, "optB88-vdW": 323.0}, {"member": "Si3H8", "note": "None up to 923 K in RPBE. Perhaps lower in optB88-vdW. With shared crowding, 323 K. In rev-vdW-DF2 at 150 to 400 °C a dose converts or removes nearly all of the main solid in the one layer within reach, so with a deeper reach it might go on. Near or below the simulated amounts of Si*, DFT's layers rebuild the face or react, so their saturation is unsure, and a real face may go on reacting.", "rev-vdW-DF2": 373.0, "r²SCAN+rVV10": 398.0, "optB88-vdW": 323.0}, {"member": "SiCl4 and then H2", "note": "None up to 923 K in rev-vdW-DF2, r²SCAN+rVV10, optB88-vdW and RPBE. Near or below the simulated amounts of F*, DFT's layers rebuild the face or react, so their saturation is unsure, and a real face may go on reacting."}, {"member": "SiH2Cl2", "note": "None up to 923 K in RPBE. With shared crowding, 923 K. Such swings need the model's uniform layer, and may not be real. Near or below the simulated amounts of Cl* and F*, DFT's layers rebuild the face or react, so their saturation is unsure, and a real face may go on reacting.", "rev-vdW-DF2": 498.0, "r²SCAN+rVV10": 523.0, "optB88-vdW": 523.0}, {"member": "SiH2I2", "note": "None up to 923 K in RPBE. With shared crowding, none. Its outcome depends on steps whose tops weren't found. At 150 °C in optB88-vdW the cycles don't settle, but swing, and their mean is given. Such swings need the model's uniform layer, and may not be real. Near or below the simulated amounts of F*, I* and Si*, DFT's layers rebuild the face or react, so their saturation is unsure, and a real face may go on reacting.", "rev-vdW-DF2": 498.0, "optB88-vdW": 498.0}, {"member": "SiH3CH3", "note": "None up to 923 K in rev-vdW-DF2, r²SCAN+rVV10, optB88-vdW and RPBE. With shared crowding, 748 K. The cycles already deposit from 623 K in rev-vdW-DF2 (solid C), 698 K in r²SCAN+rVV10 (solid C) and 648 K in optB88-vdW (solid C), and only the favouring of that solid keeps this from counting. How much of it would form wasn't calculated. In rev-vdW-DF2 at 400 °C a dose converts or removes nearly all of the main solid in the one layer within reach, so with a deeper reach it might go on. Near or below the simulated amounts of H* and Si*, DFT's layers rebuild the face or react, so their saturation is unsure, and a real face may go on reacting."}, {"member": "SiH3Cl", "note": "None up to 923 K in RPBE. With shared crowding, 398 K. At 125 °C in optB88-vdW the cycles don't settle, but swing, and their mean is given. Such swings need the model's uniform layer, and may not be real. In rev-vdW-DF2 at 150 to 400 °C a dose converts or removes nearly all of the main solid in the one layer within reach, so with a deeper reach it might go on. Near or below the simulated amounts of Cl*, H* and Si*, DFT's layers rebuild the face or react, so their saturation is unsure, and a real face may go on reacting.", "rev-vdW-DF2": 373.0, "r²SCAN+rVV10": 448.0, "optB88-vdW": 398.0}, {"member": "SiH3N(CH3)2", "note": "None up to 923 K in rev-vdW-DF2, r²SCAN+rVV10, optB88-vdW and RPBE. With shared crowding, 648 K. How much of it would form wasn't calculated. Near or below the simulated amounts of NH*, N* and Si*, DFT's layers rebuild the face or react, so their saturation is unsure, and a real face may go on reacting."}, {"member": "SiH4", "note": "None up to 923 K in RPBE. With shared crowding, 348 K. In rev-vdW-DF2 at 100 and 150 to 400 °C a dose converts or removes nearly all of the main solid in the one layer within reach, so with a deeper reach it might go on. Near or below the simulated amounts of H* and Si*, DFT's layers rebuild the face or react, so their saturation is unsure, and a real face may go on reacting.", "rev-vdW-DF2": 373.0, "r²SCAN+rVV10": 423.0, "optB88-vdW": 373.0}, {"member": "SiH4 and then H2", "note": "None up to 923 K in RPBE. In rev-vdW-DF2 at 100 and 150 to 400 °C a dose converts or removes nearly all of the main solid in the one layer within reach, so with a deeper reach it might go on. Near or below the simulated amounts of H* and Si*, DFT's layers rebuild the face or react, so their saturation is unsure, and a real face may go on reacting.", "rev-vdW-DF2": 373.0, "r²SCAN+rVV10": 423.0, "optB88-vdW": 373.0}, {"member": "SiHCl3 and then H2", "note": "None up to 923 K in rev-vdW-DF2, r²SCAN+rVV10, optB88-vdW and RPBE. In rev-vdW-DF2 at 400 °C a dose converts or removes nearly all of the main solid in the one layer within reach, so with a deeper reach it might go on. Near or below the simulated amounts of Cl*, F* and Si*, DFT's layers rebuild the face or react, so their saturation is unsure, and a real face may go on reacting."}]}, {"quantity": "the width of the film's window of self-limited growth up to 400 °C, in K (25 for each temperature in it)", "methods_and_checks": ["Our own mean-field simulations of thermal ALD on one face of the film, every 25 °C from 50 to 650 °C, with rate constants from plane-wave DFT: rev-vdW-DF2's structures and vibrations, and each functional's single points. Doses are 10 Pa of the precursor for 2 s and 100 Pa of each co-reactant for 10 s. optB88-vdW is close kin to rev-vdW-DF2, and RPBE has no dispersion, which can give a molecule a false barrier to landing. The model has only the film's own surface and buries free carbon only where a quantity says so, so it can miss the decomposition that ends a real window. It assumes that by-products never return, so that an uphill cycle can run, that a dose of Si or B limits itself, and that just one layer of a compound film can react in a cycle, and mixes freely. It also assumes that H and a co-reactant's own species don't crowd the precursor's, though in DFT's layers they do. Many windows rest on that, so a note gives rev-vdW-DF2's value with shared crowding where it differs. Each cycle has its own list of steps, whose choice can change a carbon-bearing precursor's growth hundreds of times, and decide whether there is any. A full layer can jam, since a step's products need their whole size in it, which can give a false lack of growth. Growth can be very sensitive to those sizes: making one residue 7% smaller cut one cycle's a hundredfold, and giving fragments that differ only in H their own sizes, in place of one, moved some onsets by over 200 K, in several functionals alike. Growth counts as the film's where it's near its composition, the precursor doesn't go on depositing with its residues, and no one foreign solid stays favoured, with over one atom a nm² of its foreign elements on the face, through all the doses (in unlimited growth, the precursor's) of the last cycle, or of most of the last ones where they swing. One usually is after some dose, so a real film may be impure. Growth doesn't count as self-limited where a longer dose of the precursor, or of a co-reactant with Al or Zn, was found to raise the deposit steeply, to several layers. All four functionals put every checked deposition from a halide, a carbonyl or RuO4 too far uphill, by about half of its enthalpy's mean size, so a lack of growth, or etching, may be false even where they agree. This model missed our pass mark against published processes (70% of each outcome right, and temperatures within 50 K, better than guessing their median and 75% in order). So did an earlier version, whose cases guided its changes. It ran at its own doses, on flat faces, and is fitted to no case, but wasn't built blind to any. Growth counted, self-limited or not, at any temperature that the paper tried, unless one foreign solid stayed favoured. The figures are rev-vdW-DF2's. Its new cases are too few for a pass. Of 6 processes that grew the metal, it grew it in 3, but all of those are just old cases with one more dose. In 6 that grew an oxide or a nitride, it grew no metal, but nothing else either. For 7 precursors, its temperatures of decomposition were a mean 219 K from the published ones (42% of the absolute temperature; +162 K with its sign), or 120 K (23%; +40 K) if their carbon can become graphite, against 85 K for guessing their median. Many of the published ones are only upper bounds, and one is disputed. On the old cases, which are no test of the changes, it grew the metal in 19 of the 24 that did (RPBE in 4, and rev-vdW-DF2 in 2 if every adsorbate crowds every other), and wrongly in 3 of the 11 that didn't. It was off by 78 K (16%; +58 K) in 18 lowest reported temperatures of growth, against 47 K for guessing, and by 267 K (50%; +255 K) in 8 of decomposition, or 126 K (24%; +37 K) with graphite, against 86 K. Temperatures outside 50 to 650 °C count as those ends, and without graphite 9 of the 15 precursors didn't decompose below 650 °C. Most of the processes that grew the metal burn the ligands of Ru, Rh or Ir, and none confirms the model's growth from a chloride, or of a silicide or an aluminide. The model also missed our pass mark on published processes for Co, Cu, Ni, Pt, W and four nitrides, with no silicide or aluminide among them. They were listed beforehand, but the model was then changed after runs on closely related cycles, and a few weren't calculated. In rev-vdW-DF2 it grew the metal in 13 of 15 that did (7 if every adsorbate crowds every other, and 4 in RPBE), though two of those were only a Cu precursor's own decomposition. The count stayed at 13 until more of nitrogen's steps were added, which made it 14, but that came after these results had been seen, so the gain is no test. It grew the metal in just 2 of 12 more that had been set aside as poorer tests. It grew a conducting nitride in 2 of 10 that did, and only from 450 °C. Of 28 that gave an oxide, another nitride or nothing, it wrongly grew the conductor in 11 (4 with that crowding), and nothing in 14. With O₂ or O₃ as the only co-reactant, all 12 processes of Co, Cu, Ni and W really gave oxides, but it gave the metal in 7. It was off by a mean 122 K (23% of the absolute temperature; +89 K with its sign) in 11 lowest reported temperatures of growth, most of all on the nitrides, against 79 K for guessing their median. In 11 temperatures of decomposition, many only bounds and none on Cu or Ni, it was off by 264 K (51%; +264 K), or 135 K (26%; +84 K) with graphite, against 66 K. Those figures count as 650 °C the 2 that didn't grow below that, and the 7 that didn't decompose (1 with graphite)."], "members": [{"member": "Si2Cl6 and then H2", "note": "Near or below the simulated amounts of F*, DFT's layers rebuild the face or react, so their saturation is unsure, and a real face may go on reacting.", "rev-vdW-DF2": 0.0, "r²SCAN+rVV10": 0.0, "optB88-vdW": 0.0, "RPBE": 0.0}, {"member": "Si2H6", "note": "With shared crowding, 275 K. In rev-vdW-DF2 at 150 to 400 °C a dose converts or removes nearly all of the main solid in the one layer within reach, so with a deeper reach it might go on. Near or below the simulated amounts of H* and Si*, DFT's layers rebuild the face or react, so their saturation is unsure, and a real face may go on reacting.", "r²SCAN+rVV10": 275.0, "RPBE": 0.0}, {"member": "Si3H8", "note": "In rev-vdW-DF2 at 150 to 400 °C a dose converts or removes nearly all of the main solid in the one layer within reach, so with a deeper reach it might go on. Near or below the simulated amounts of Si*, DFT's layers rebuild the face or react, so their saturation is unsure, and a real face may go on reacting.", "rev-vdW-DF2": 325.0, "RPBE": 0.0}, {"member": "SiCl4 and then H2", "note": "Near or below the simulated amounts of F*, DFT's layers rebuild the face or react, so their saturation is unsure, and a real face may go on reacting.", "rev-vdW-DF2": 0.0, "r²SCAN+rVV10": 0.0, "optB88-vdW": 0.0, "RPBE": 0.0}, {"member": "SiH2Cl2", "note": "With shared crowding, 0 K. Such swings need the model's uniform layer, and may not be real. Near or below the simulated amounts of Cl* and F*, DFT's layers rebuild the face or react, so their saturation is unsure, and a real face may go on reacting.", "rev-vdW-DF2": 200.0, "RPBE": 0.0}, {"member": "SiH2I2", "note": "With shared crowding, 0 K. Its outcome depends on steps whose tops weren't found. At 150 °C in optB88-vdW the cycles don't settle, but swing, and their mean is given. Such swings need the model's uniform layer, and may not be real. Near or below the simulated amounts of F*, I* and Si*, DFT's layers rebuild the face or react, so their saturation is unsure, and a real face may go on reacting.", "rev-vdW-DF2": 200.0, "optB88-vdW": 200.0, "RPBE": 0.0}, {"member": "SiH3CH3", "note": "In rev-vdW-DF2 at 400 °C a dose converts or removes nearly all of the main solid in the one layer within reach, so with a deeper reach it might go on. Near or below the simulated amounts of H* and Si*, DFT's layers rebuild the face or react, so their saturation is unsure, and a real face may go on reacting.", "rev-vdW-DF2": 0.0, "r²SCAN+rVV10": 0.0, "optB88-vdW": 0.0, "RPBE": 0.0}, {"member": "SiH3Cl", "note": "At 125 °C in optB88-vdW the cycles don't settle, but swing, and their mean is given. Such swings need the model's uniform layer, and may not be real. In rev-vdW-DF2 at 150 to 400 °C a dose converts or removes nearly all of the main solid in the one layer within reach, so with a deeper reach it might go on. Near or below the simulated amounts of Cl*, H* and Si*, DFT's layers rebuild the face or react, so their saturation is unsure, and a real face may go on reacting.", "rev-vdW-DF2": 325.0, "RPBE": 0.0}, {"member": "SiH3N(CH3)2", "note": "With shared crowding, 50 K. Near or below the simulated amounts of NH*, N* and Si*, DFT's layers rebuild the face or react, so their saturation is unsure, and a real face may go on reacting.", "rev-vdW-DF2": 0.0, "r²SCAN+rVV10": 0.0, "optB88-vdW": 0.0, "RPBE": 0.0}, {"member": "SiH4", "note": "In rev-vdW-DF2 at 100 and 150 to 400 °C a dose converts or removes nearly all of the main solid in the one layer within reach, so with a deeper reach it might go on. Near or below the simulated amounts of H* and Si*, DFT's layers rebuild the face or react, so their saturation is unsure, and a real face may go on reacting.", "rev-vdW-DF2": 325.0, "r²SCAN+rVV10": 275.0, "optB88-vdW": 325.0, "RPBE": 0.0}, {"member": "SiH4 and then H2", "note": "In rev-vdW-DF2 at 100 and 150 to 400 °C a dose converts or removes nearly all of the main solid in the one layer within reach, so with a deeper reach it might go on. Near or below the simulated amounts of H* and Si*, DFT's layers rebuild the face or react, so their saturation is unsure, and a real face may go on reacting.", "rev-vdW-DF2": 325.0, "r²SCAN+rVV10": 275.0, "optB88-vdW": 325.0, "RPBE": 0.0}, {"member": "SiHCl3 and then H2", "note": "In rev-vdW-DF2 at 400 °C a dose converts or removes nearly all of the main solid in the one layer within reach, so with a deeper reach it might go on. Near or below the simulated amounts of Cl*, F* and Si*, DFT's layers rebuild the face or react, so their saturation is unsure, and a real face may go on reacting.", "rev-vdW-DF2": 0.0, "r²SCAN+rVV10": 0.0, "optB88-vdW": 0.0, "RPBE": 0.0}]}]}